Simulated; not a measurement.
{"material": "P-6m2 WN(10-10) on C2/m CuNbO₃(110)", "family": "metals on semiconductors and insulators", "design": {"substrate": "CuNbO3", "film": "WN", "fit": 1}, "method": "One abrupt interface between two stoichiometric slabs in vacuum, at 0 K, with the film strained to the substrate. Indices are on the axes of each space group's standard setting. Each crystal was relaxed beforehand in r²SCAN+rVV10 in VASP. The learned potential PET-MAD ranked its faces and endings, and with D3 chose the arrangement, and but for magnetic metals and some other magnets set the film's thinning and inner displacements and each slab's far face, which DFT holds as they are. r²SCAN+rVV10 in our DFT code (PAW, 480 eV, dipole correction) relaxed up to 6 Å on each side of the interface, and the same atoms of each slab alone, for up to three pairs of endings. The values are those of the pair with the highest work of separation less the cost of its two cuts, which is the potential's less what the bare slabs gain in DFT. Band edges are those of the unstrained bulk crystals in HSE06, plus any spin–orbit shift from r²SCAN in VASP, lined up by the atoms' potentials in each slab's middle, and followed to the interface along any field there.", "check_against_measurements": {"summary": "The barriers were compared with published measurements on 249 pairs, whatever face was measured and with a pair's two barriers related by its measured gap, and were 0.45 eV off for electrons and 0.53 for holes (root mean square), with the largest misses on wide gaps. Their differences between two substrates under one metal beat predicting none, though for electrons only narrowly without the gaps of over 5 eV, but those between two metals on one substrate didn't: they were 0.44 eV off against 0.38, though 70% of those measured at 0.2 eV or more had the right sign. The works were compared with those of 62 pairs, mostly from liquid drops on ceramics or glass and then raised by 28% (the median by which the solid metals' calculated surface energies exceed their liquids' measured surface tensions), and were 0.76 J/m² too high on average, most of all on nitrides, SiC and diamond, and their differences were worse than predicting none (1.04 against 0.54 J/m²). The dipole is unchecked. Where two metals' barriers were calculated to differ by 0.65 eV or more, the measured difference was typically a third of that, so a ranking of metals is the calculation's, and may not hold in real contacts. The 25 electron barriers that were calculated at 0.6 eV or less, with 1.5 eV or more for holes, were 0.5 eV too low on average. About a fifth of the library was added after this comparison: most of its magnets, ordered alloys and semimetals, every crystal of over 24 atoms, and those with Pr, Nd or a noble gas. Eleven electron barriers with those metals, seven of them Cr's, were then 0.77 eV off, or 0.43 without Cr on BN, which was 2.2 eV too low. Three more were stopped unfinished.", "properties": {"electron barrier": {"bar": "missed, with an error in a change of substrate of 0.63 eV, against a bar of 0.40 and 1.31 for predicting no change", "least_change_taken_as_resolved": "0.65 eV"}, "hole barrier": {"bar": "missed, with an error in a change of substrate of 0.80 eV, against a bar of 0.40 and 1.71 for predicting no change", "least_change_taken_as_resolved": "0.8 eV"}}, "failed": {"a barrier's change between two metals on one substrate": "an error of 0.44 eV, against a bar of 0.40 and 0.38 for predicting no change", "work of separation": "an error in a change of 1.04 J/m², against a bar of 0.45 and 0.54 for predicting no change"}}, "known_limit": "Against measurements of liquid metals on crystals with a gap, this method's works of separation did worse than predicting no change. They are those of ideal, clean faces, and can be many times the measured ones, above all on diamond, SiC and nitrides.", "warnings": ["Nothing tests how far the two crystals would react in time, or whether this interface could be grown. Other faces, endings or oxygen contents can give very different values."], "caution": "Some of these results are doubtful; see the notes after them.", "substrate": {"formula": "CuNbO3", "space_group": "C2/m", "lattice_lengths_A": [9.458, 8.445, 6.685], "face": "(110)", "cells_in_the_ending": 1, "outer_planes_before_relaxing": "O, CuO at 0.5 Å, CuNbO at 0.9 Å, NbO at 1.2 Å", "on_the_relaxed_bare_face": "each element's outermost atom lies at a depth of 0.0 Å for O, 0.4 Å for Cu and 0.8 Å for Nb", "hse06_gap_eV": 2.24, "r2scan_rvv10_gap_without_spin_orbit_coupling_eV": 1.28, "spin_orbit_coupling_included": true, "bare_ionisation_energy_eV": 6.62, "bare_electron_affinity_eV": 4.38}, "film": {"formula": "WN", "space_group": "P-6m2", "lattice_lengths_A": [2.845, 2.845, 2.888], "face": "(10-10)", "cells_in_the_ending": 1, "outer_planes_before_relaxing": "N, W at 0.8 Å, N at 2.5 Å", "on_the_relaxed_bare_face": "each element's outermost atom lies at a depth of 0.0 Å for N and 0.7 Å for W", "note": "The lattice lengths are the unstrained crystal's, and the bare levels the strained film's.", "bare_work_function_eV": 5.24}, "fit": "5 cells of WN(10-10) on 1 of CuNbO₃(110), with [2-423] along [1-10], in 42.4 Å² and 130 atoms; the film is strained by +3.9% and −0.8% in the plane and −0.9% along its normal", "values": {"electron_barrier_eV": 0.44, "hole_barrier_eV": 1.8, "work_of_separation_J_per_m2": 1.47, "shortest_distance_across_A": 1.96, "interface_dipole_eV": 0.42}, "standard_errors": {}, "definitions": {"electron_barrier_eV": "The substrate's conduction edge less the Fermi level.", "hole_barrier_eV": "The Fermi level less the substrate's valence edge.", "work_of_separation_J_per_m2": "The energy to part the interface into two relaxed slabs, with the film still strained.", "shortest_distance_across_A": "The shortest distance between an atom of the substrate and one of the film.", "interface_dipole_eV": "How far joining raises the film's levels against the substrate's, from where a common vacuum level puts them."}, "search": ["the learned potential PET-MAD, with D3's dispersion, relaxed 32 placings of 2 pairs of endings, and has a work of separation of 1.30 J/m² for this one", "CuNbO₃ ends, before relaxing and in one cell of its face, in O, CuO at 0.5 Å, CuNbO at 0.9 Å, NbO at 1.2 Å", "WN ends, before relaxing and in one cell of its face, in N, W at 0.8 Å, N at 2.5 Å"], "other_endings": ["in the same DFT with CuNbO₃ ending in O, O at 0.9 Å, CuNbO at 1.4 Å, NbO at 1.7 Å, which ranks 0.26 J/m² behind: electron barrier 0.44 eV, hole barrier 1.80 eV, dipole +0.00 eV and work of separation 1.17 J/m², with a bare ionisation energy of 7.05 eV for CuNbO₃ and W–O nearest across (its joined cell's furthest atom, of O, moved 1.30 Å; less sure, for a rearranged joined cell)"], "bonding": "shortest distance across 1.96 Å (N–Cu, the film's atom first); contacts within 1.17 times their covalent radii and 0.7 Å of both atoms' shortest: N–Cu 4.7 per nm² at 1.96–2.06 Å, W–O 4.7 per nm² at 2.05–2.13 Å, N–Nb 4.7 per nm² at 2.29–2.39 Å, W–Cu 2.4 per nm² at 2.75 Å", "structure": {"cell_A": [[6.34, 0.0, 0.0], [0.178, 6.682, 0.0], [0.0, 0.0, 50.4]], "symbols": "O O Cu Nb O Cu Nb O O O O O O Nb Cu O Nb Cu O O O O Cu Nb O Cu Nb O O O O O O Nb Cu O Nb Cu O O O O Cu Nb O Cu Nb O O O O O O Nb Cu O Nb Cu O O O O Cu Nb O Cu Nb O O O O O O Nb Cu O Nb Cu O O W N W N W N W N W N W N W N W N W N W N W N W N W N W N W N W N W N W N W N W N W N W N W N W N W N", "substrate_atoms": 80, "positions_from_the_learned_potential_A": [[2.15, 4.81, 7.09], [4.49, 3.45, 7.52], [2.86, 6.42, 7.52], [2.48, 3.26, 7.98], [0.74, 2.47, 7.74], [5.19, 5.12, 7.62], [5.35, 1.79, 8.26], [3.36, 1.39, 7.93], [5.73, 0.06, 7.87], [2.53, 3.65, 9.78], [5.35, 2.05, 10.14], [1.98, 6.18, 11.09], [4.55, 4.63, 11.44], [2.53, 4.52, 11.53], [2.63, 0.95, 11.74], [0.78, 3.62, 11.82], [5.43, 2.86, 11.87], [5.24, 6.21, 12.14], [3.38, 2.52, 12.3], [5.88, 1.11, 12.71], [2.69, 4.68, 13.54], [5.2, 3.28, 13.93], [3.49, 6.26, 14.11], [3.15, 2.92, 14.4], [1.44, 2.17, 14.44], [5.91, 4.86, 14.53], [6.04, 1.32, 14.73], [4.01, 1.16, 14.8], [0.35, 6.34, 15.2], [3.31, 3.71, 16.08], [5.97, 2.22, 16.47], [2.77, 6.28, 17.35], [5.27, 4.78, 17.74], [3.24, 4.61, 17.81], [3.38, 1.07, 18.02], [1.5, 3.76, 18.11], [6.14, 3.01, 18.15], [5.97, 6.36, 18.44], [4.08, 2.65, 18.62], [0.25, 1.26, 19.01], [3.4, 4.83, 19.84], [5.91, 3.43, 20.23], [4.21, 6.41, 20.41], [3.86, 3.07, 20.7], [2.16, 2.32, 20.74], [0.28, 5.01, 20.82], [0.42, 1.47, 21.03], [4.72, 1.31, 21.1], [1.07, 6.48, 21.49], [4.03, 3.86, 22.37], [0.34, 2.37, 22.77], [3.48, 6.43, 23.65], [5.99, 4.93, 24.04], [3.95, 4.76, 24.11], [4.09, 1.22, 24.32], [2.22, 3.91, 24.41], [0.51, 3.16, 24.45], [0.34, 6.51, 24.74], [4.8, 2.8, 24.91], [0.97, 1.41, 25.31], [4.12, 4.98, 26.13], [0.28, 3.57, 26.53], [4.94, 6.55, 26.7], [4.57, 3.22, 26.99], [2.88, 2.46, 27.05], [1.01, 5.15, 27.12], [1.13, 1.56, 27.29], [5.45, 1.45, 27.4], [1.83, 6.6, 27.82], [4.7, 4.01, 28.72], [1.07, 2.52, 29.03], [4.31, 6.46, 30.33], [0.38, 4.97, 30.41], [4.74, 4.73, 30.5], [4.22, 1.33, 31.32], [2.98, 3.93, 30.87], [1.23, 3.18, 30.72], [1.35, 6.32, 31.23], [5.6, 2.9, 31.42], [1.66, 1.48, 31.54], [4.19, 0.17, 43.31], [3.61, 2.18, 42.64], [2.93, 0.84, 40.99], [2.36, 2.84, 40.15], [4.18, 0.16, 38.54], [3.6, 2.17, 37.72], [2.95, 0.83, 36.11], [2.34, 2.8, 35.31], [4.18, 0.15, 33.73], [3.64, 2.12, 33.04], [5.53, 2.85, 43.31], [4.95, 4.85, 42.64], [4.27, 3.51, 40.99], [3.7, 5.52, 40.15], [5.52, 2.83, 38.54], [4.94, 4.84, 37.72], [4.27, 3.51, 36.08], [3.7, 5.5, 35.35], [5.53, 2.82, 33.54], [4.92, 4.9, 32.92], [0.53, 5.52, 43.31], [6.11, 0.84, 42.64], [5.61, 6.19, 40.99], [4.86, 1.51, 40.15], [0.52, 5.51, 38.54], [6.1, 0.83, 37.72], [5.64, 6.19, 36.12], [4.87, 1.53, 35.33], [0.52, 5.51, 33.74], [6.06, 0.73, 33.06], [1.69, 1.51, 43.31], [1.11, 3.52, 42.64], [0.43, 2.18, 40.99], [6.2, 4.18, 40.15], [1.68, 1.5, 38.54], [1.1, 3.5, 37.72], [0.44, 2.18, 36.07], [6.16, 4.09, 35.27], [1.69, 1.49, 33.57], [1.17, 3.59, 32.99], [3.03, 4.18, 43.31], [2.45, 6.19, 42.64], [1.77, 4.85, 40.99], [1.02, 0.17, 40.15], [3.02, 4.17, 38.54], [2.44, 6.18, 37.72], [1.77, 4.84, 36.09], [1.05, 0.23, 35.33], [3.03, 4.19, 33.7], [2.43, 6.12, 33.04]], "relaxed_positions_A": [[2.15, 4.81, 7.09], [4.49, 3.45, 7.52], [2.86, 6.42, 7.52], [2.48, 3.26, 7.98], [0.74, 2.47, 7.74], [5.19, 5.12, 7.62], [5.35, 1.79, 8.26], [3.36, 1.39, 7.93], [5.73, 0.06, 7.87], [2.53, 3.65, 9.78], [5.35, 2.05, 10.14], [1.98, 6.18, 11.09], [4.55, 4.63, 11.44], [2.53, 4.52, 11.53], [2.63, 0.95, 11.74], [0.78, 3.62, 11.82], [5.43, 2.86, 11.87], [5.24, 6.21, 12.14], [3.38, 2.52, 12.3], [5.88, 1.11, 12.71], [2.69, 4.68, 13.54], [5.2, 3.28, 13.93], [3.49, 6.26, 14.11], [3.15, 2.92, 14.4], [1.44, 2.17, 14.44], [5.91, 4.86, 14.53], [6.04, 1.32, 14.73], [4.01, 1.16, 14.8], [0.35, 6.34, 15.2], [3.31, 3.71, 16.08], [5.97, 2.22, 16.47], [2.77, 6.28, 17.35], [5.27, 4.78, 17.74], [3.24, 4.61, 17.81], [3.38, 1.07, 18.02], [1.5, 3.76, 18.11], [6.14, 3.01, 18.15], [5.97, 6.36, 18.44], [4.08, 2.65, 18.62], [0.25, 1.26, 19.01], [3.4, 4.83, 19.84], [5.91, 3.43, 20.23], [4.21, 6.41, 20.41], [3.86, 3.07, 20.7], [2.16, 2.32, 20.74], [0.28, 5.01, 20.82], [0.42, 1.47, 21.03], [4.72, 1.31, 21.1], [1.07, 6.48, 21.49], [4.03, 3.86, 22.37], [0.34, 2.37, 22.77], [3.48, 6.43, 23.65], [5.99, 4.93, 24.04], [3.95, 4.76, 24.11], [4.09, 1.22, 24.32], [2.22, 3.91, 24.41], [0.51, 3.16, 24.45], [0.34, 6.51, 24.74], [4.8, 2.8, 24.91], [0.97, 1.41, 25.31], [4.12, 4.98, 26.13], [0.28, 3.59, 26.53], [4.94, 6.55, 26.69], [4.58, 3.23, 27.01], [2.89, 2.45, 27.03], [1.0, 5.16, 27.12], [1.14, 1.58, 27.31], [5.45, 1.45, 27.38], [1.83, 6.61, 27.81], [4.71, 3.98, 28.73], [1.06, 2.52, 29.01], [4.3, 6.47, 30.27], [0.36, 5.0, 30.38], [4.72, 4.75, 30.52], [4.17, 1.31, 31.3], [2.95, 3.97, 30.85], [1.2, 3.2, 30.73], [1.36, 6.31, 31.26], [5.6, 2.91, 31.4], [1.67, 1.52, 31.53], [4.2, 0.18, 43.31], [3.62, 2.19, 42.63], [2.94, 0.85, 40.99], [2.36, 2.85, 40.14], [4.19, 0.17, 38.53], [3.61, 2.17, 37.72], [2.98, 0.85, 36.09], [2.31, 2.72, 35.27], [4.17, 0.18, 33.72], [3.64, 2.14, 33.0], [5.53, 2.85, 43.31], [4.95, 4.86, 42.63], [4.28, 3.52, 40.99], [3.7, 5.52, 40.14], [5.53, 2.84, 38.53], [4.95, 4.85, 37.72], [4.23, 3.54, 36.05], [3.71, 5.55, 35.35], [5.55, 2.82, 33.53], [4.91, 4.93, 32.9], [0.53, 5.52, 43.31], [6.12, 0.85, 42.63], [5.62, 6.19, 40.99], [4.86, 1.51, 40.14], [0.53, 5.51, 38.53], [6.11, 0.84, 37.72], [5.65, 6.21, 36.07], [4.89, 1.57, 35.31], [0.52, 5.52, 33.75], [6.06, 0.75, 33.04], [1.69, 1.52, 43.31], [1.11, 3.52, 42.63], [0.44, 2.18, 40.99], [6.2, 4.19, 40.14], [1.69, 1.5, 38.53], [1.11, 3.51, 37.72], [0.44, 2.18, 36.09], [6.13, 4.06, 35.25], [1.67, 1.49, 33.58], [1.16, 3.61, 32.98], [3.03, 4.19, 43.31], [2.45, 6.2, 42.63], [1.78, 4.86, 40.99], [1.02, 0.18, 40.14], [3.03, 4.18, 38.53], [2.45, 6.18, 37.72], [1.77, 4.85, 36.03], [1.07, 0.25, 35.32], [3.05, 4.18, 33.74], [2.43, 6.13, 33.01]], "largest_force_eV_per_A": 0.063}, "notes_on_the_results": {"warnings": ["Alone, the slab of CuNbO₃ has states deep in its gap, as a face that isn't fully reconstructed does. Its bare levels, the dipole and the work may therefore be far from a real surface's, and so may the line-up where the crystals hardly bond."]}, "run_times": ["structure search with the learned potential PET-MAD and D3 (130 atoms): 427 s on 16 vCPUs (AMD EPYC).", "r²SCAN+rVV10 potentials and edges of a bulk crystal in our DFT code (20 atoms): 20 s on 16 vCPUs (Intel Xeon).", "HSE06 band edges of a bulk crystal in our DFT code (20 atoms): 8 s on 60 vCPUs (AMD EPYC).", "r²SCAN+rVV10 relaxation of a slab in our DFT code, 5 runs (50 to 130 atoms): 97 to 1,614 s each on 16 vCPUs (AMD EPYC, Intel Xeon).", "r²SCAN+rVV10 single point of a slab in our DFT code, 2 runs (130 atoms): 283 to 379 s each on 60 vCPUs (AMD EPYC, Intel Xeon).", "r²SCAN+rVV10 single point of a slab in our DFT code, 3 runs (50 to 80 atoms): 78 to 274 s each on 16 vCPUs (AMD EPYC, Intel Xeon)."]}